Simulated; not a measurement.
{"what": "One Ar atom of 15 eV hits a monolayer of MoS₂, along the normal, as an ion from a plasma would", "aimed_at": "point 1 of an evenly scattered sequence", "series": "Other records change one of the energy, the projectile, the angle, the aim and the surface.", "method": "Born–Oppenheimer dynamics on r²SCAN forces from plane-wave PAW DFT in VASP, at a cutoff of 400 eV, with the PAW files S_GW, Mo_sv_GW and Ar_GW, the Γ point, Gaussian smearing of 0.08 eV and no dipole correction. Our script moved the atoms by velocity Verlet, with a varying time step. The slab was relaxed in r²SCAN, to forces of 0.01 eV/Å, and starts at rest, with no thermal or zero-point motion. The Ar arrives as a neutral atom with 15 eV far from the surface, and stands for an ion that has been neutralised on its way in. Atoms over 7.1 Å to the side of the first contact have a weak friction, which takes up what would have spread sideways, unless the projectile has touched them or they're off their sites. Spin-polarised states are tried as atoms come loose. They're also tried every 70 steps while a bond is broken. If a trial's state is lower, and the atom or group that gains the moment is loose, that gets the difference back as motion, having been pulled back by too high a state. Otherwise the difference is lost. Whatever comes clear of the slab is taken out of the cell, and its energy is corrected for the rest of its way by calculating it and the slab apart. The run ends 60 fs after the last atom had 1 eV or was on its way out, or at a limit of time or steps. It goes on for up to 510 fs after the hardest collision while a halogen, or a projectile heavier than He, is driven in and most of the energy is potential, since it may then rebound. If a bond has changed, or the slab has gained or lost an atom, it's then relaxed with its back held, which is a sudden quench.", "surface": "The sheet has the bulk crystal's lattice, and hangs free. For this impact it was repeated sideways, to 2.25 times the area. The cell is Mo₃₆S₇₂, over 314 Å², and 3.1 Å thick.", "known_errors": "This is one trajectory, and no yield or mean. The first collision changes smoothly with the aim and the energy, but what leaves and what damage stays can change wholly with a shift of a few tenths of an Å, as a real surface's vibrations would bring. The surface is undamaged, where one under a plasma is soon disordered. The electrons stay in their ground state, so an ion's neutralisation energy and any heating of the electrons are left out. Along the part of its path that lies no more than 1 Å outside the slab, Lindhard and Scharff's formula puts the projectile's loss to them at 0.2 eV (1% of its energy), which is only a rough guide for so slow an atom. The usual cells' sizes and frictions were tested with the learned potential NEP89 and a ZBL repulsion, on 780 impacts of Ar at 25 to 75 eV on 13 surfaces, against cells of about 800 to 1,500 atoms, which for the amorphous ones were wider but no deeper. The projectile's fate was the same in 97%, and the energy that it kept differed by a mean 0.4% of the impact's. Where either cell lost an atom off its top, both lost as many in about 70%. The counts of broken bonds differed by 28% of their mean. The sheet has no substrate, which would stiffen it, and could catch or send back what passes through. This sort of impact hasn't been checked against measurements.", "depths": "Depths count down from the host's top, which is the highest atom of its own elements in the slab at rest, outside any loose molecule, and are negative above that. Bonds are judged by distance.", "first_atoms_near_the_line_of_flight_in_r²SCAN": [{"atom": "S", "depth_Å": 0.0, "off_the_line_by_Å": 1.44, "bonded_to": "3 Mo", "its_shortest_bond_Å": 2.4, "Bader_charge_e": -0.65}, {"atom": "S", "depth_Å": 0.0, "off_the_line_by_Å": 1.89, "bonded_to": "3 Mo", "its_shortest_bond_Å": 2.4, "Bader_charge_e": -0.65}, {"atom": "Mo", "depth_Å": 1.56, "off_the_line_by_Å": 1.42, "bonded_to": "6 S", "its_shortest_bond_Å": 2.4, "Bader_charge_e": 1.29}, {"atom": "Mo", "depth_Å": 1.56, "off_the_line_by_Å": 1.91, "bonded_to": "6 S", "its_shortest_bond_Å": 2.4, "Bader_charge_e": 1.29}], "outcome_in_r²SCAN": "The Ar is reflected, and keeps 5.76 eV (38.4% of its energy). Nothing else leaves within 187 fs. No bond is left broken or new.", "the_trajectory_in_r²SCAN": {"fs": 187, "steps": 66, "the_projectile's_greatest_depth_Å": -0.49, "its_closest_approaches_Å": {"Mo": 2.66, "S": 2.01}, "what_came_clear": [{"what": "Ar", "through": "the top", "clear_after_fs": 129, "kinetic_energy_far_away_eV": 5.76, "degrees_from_the_normal": 4, "turned_by_degrees": 176, "cost_of_the_rest_of_its_way_when_taken_out_eV": 0.02}], "greatest_kinetic_energy_of_one_of_the_slab's_atoms_eV": {"S": {"in_the_trajectory": 1.59, "from_a_head-on_collision_of_two_free_atoms": 14.82}, "Mo": {"in_the_trajectory": 2.04, "from_a_head-on_collision_of_two_free_atoms": 12.45}}, "where_the_energy_is_at_the_end_eV": {"the_motion_of_all_that_left": 5.76, "the_motion_of_all_that_stayed": 4.57, "potential_energy": 4.52, "taken_up_by_friction": 0.23, "lost_by_the_total's_error": -0.08}, "some_steps": {"columns": ["fs", "the projectile's depth, Å", "its kinetic energy, eV", "its nearest atom, Å", "the slab's kinetic energy, eV", "the potential energy, eV"], "rows": [[1.3, -3.44, 15.02, "S 3.73", 0.0, -0.02], [8.9, -2.79, 14.92, "S 3.14", 0.0, 0.09], [16.6, -2.14, 14.1, "S 2.59", 0.01, 0.9], [24.8, -1.5, 10.86, "S 2.15", 0.28, 3.9], [32.7, -1.0, 5.85, "S 2.01", 1.55, 7.67], [38.0, -0.77, 3.21, "S 2.09", 2.52, 9.31], [70.3, -0.7, 1.47, "S 2.41", 4.14, 9.46], [88.2, -1.36, 4.42, "S 2.64", 2.81, 7.84], [101.4, -2.01, 5.56, "S 2.99", 3.56, 5.95], [113.9, -2.66, 5.77, "S 3.50", 3.73, 5.56], [126.2, -3.31, 5.78, "S 4.07", 3.68, 5.59], [170.0, null, null, null, 4.79, 4.39]]}}, "the_hardest_collision": {"about": "The step with the greatest force on the projectile, before anything had left. Its potential energy counts from the slab at rest and the projectile far away, and is a single point in each method on r²SCAN's structures.", "fs": 32.7, "depth_Å": -1.0, "nearest_atom": "S", "distance_Å": 2.01, "r²SCAN_force_eV_per_Å": 12.5, "the_projectile's_kinetic_energy_eV": 5.85, "potential_energy_eV": {"r²SCAN": 7.67, "r²SCAN+rVV10": 7.49, "PBEsol": 6.84, "RPBE": 8.08}, "the_methods'_spread": "1.24 eV, which is 8% of the impact's energy"}, "tests": [{"test": "The whole impact again in PBEsol, on the slab relaxed in that at the same lattice", "outcome": "The Ar is reflected, and keeps 5.04 eV (33.6% of its energy). Nothing else leaves within 194 fs. No bond is left broken or new.", "the_projectile's_greatest_depth_Å": -0.4, "the_fastest_recoil_eV": 2.05}, {"test": "The whole impact again in RPBE, on the slab relaxed in that at the same lattice", "outcome": "The Ar is reflected, and keeps 6.00 eV (40.0% of its energy). Nothing else leaves within 187 fs. No bond is left broken or new.", "the_projectile's_greatest_depth_Å": -0.5, "the_fastest_recoil_eV": 2.02}], "starting_structure": {"about": "36 atoms at and beneath the first contact, relaxed in r²SCAN. All places are in Cartesian Å, with x and y from the aim, and z from the host's top. The line of flight crosses x = y = 0 at z = 2.00.", "cell": [[-19.039, 0.0, 0.0], [-9.52, -16.488, 0.0], [0.0, 0.0, 17.1]], "r²SCAN_gap_on_these_k-points_eV": 1.78, "atoms": ["S 0.26 -1.41 0.00", "S -1.33 1.34 0.00", "S 1.84 1.34 0.00", "S -2.92 -1.41 0.00", "S 3.43 -1.41 0.00", "S 0.26 4.08 0.00", "S -1.33 -4.16 0.00", "S 1.84 -4.16 0.00", "S -4.50 1.34 0.00", "S -2.92 4.08 0.00", "S 5.02 1.34 0.00", "S 3.43 4.08 0.00", "Mo -1.33 -0.50 -1.56", "Mo 1.84 -0.50 -1.56", "Mo 0.26 2.25 -1.56", "Mo 0.26 -3.25 -1.56", "Mo -2.92 2.25 -1.56", "Mo 3.43 2.25 -1.56", "Mo -2.92 -3.25 -1.56", "Mo -4.50 -0.50 -1.56", "Mo 3.43 -3.25 -1.56", "Mo 5.02 -0.50 -1.56", "Mo -1.33 5.00 -1.56", "Mo 1.84 5.00 -1.56", "S 0.26 -1.41 -3.11", "S -1.33 1.33 -3.11", "S 1.84 1.33 -3.11", "S -2.92 -1.41 -3.11", "S 3.43 -1.41 -3.11", "S 0.26 4.08 -3.11", "S -1.33 -4.16 -3.11", "S 1.84 -4.16 -3.11", "S -4.50 1.33 -3.11", "S -2.92 4.08 -3.11", "S 5.02 1.33 -3.11", "S 3.43 4.08 -3.11"]}, "run_times": ["r²SCAN relaxation in VASP (108 atoms): 1,553 s on 32 vCPUs (AMD EPYC).", "single points of a free atom or molecule in VASP, in several spin states (r²SCAN) (1 atoms): 32 s on 16 vCPUs (AMD EPYC).", "a leg of a r²SCAN trajectory in VASP (109 atoms): 5,062 s on 32 vCPUs (Intel Xeon).", "single points in VASP (r²SCAN, r²SCAN+rVV10, PBEsol, RPBE), 2 runs (108 to 109 atoms): 644 to 1,070 s each on 32 vCPUs (AMD EPYC, Intel Xeon).", "single points of a free atom or molecule in VASP, in several spin states (r²SCAN, r²SCAN+rVV10, PBEsol, RPBE) (1 atoms): 54 s on 16 vCPUs (AMD EPYC).", "r²SCAN single point in VASP, with Bader's charges by critic2 (108 atoms): 309 s on 32 vCPUs (AMD EPYC).", "PBEsol relaxation in VASP (108 atoms): 697 s on 32 vCPUs (Intel Xeon).", "single points of a free atom or molecule in VASP, in several spin states (PBEsol) (1 atoms): 13 s on 16 vCPUs (AMD EPYC).", "a leg of a PBEsol trajectory in VASP (109 atoms): 4,316 s on 32 vCPUs (Intel Xeon).", "RPBE relaxation in VASP (108 atoms): 735 s on 32 vCPUs (AMD EPYC).", "single points of a free atom or molecule in VASP, in several spin states (RPBE) (1 atoms): 24 s on 16 vCPUs (AMD EPYC).", "a leg of a RPBE trajectory in VASP (109 atoms): 3,889 s on 32 vCPUs (Intel Xeon)."]}